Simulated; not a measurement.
{"series": "On the (10-14) face of a dichloride of the CdCl₂ type, a metal atom takes 1 CNCH₃", "what_changes": "the compound", "about": "These values are gathered from the members' own records, and the series may have further members that aren't given here. A pair of members is compared in the methods that have both. The methods disagree on it if two put it in opposite orders, each by more than any stated margin, and it's otherwise too close to tell if one is within that margin. Signs are counted likewise. A percentage is null where the mean size is within the margin. Agreement between methods doesn't show that they're right.", "quantities": [{"quantity": "the energy to take up the last ligand, in eV", "methods_and_checks": ["A model of a step in thermal atomic layer etching. Materials and reagents are varied systematically, so this pair needn't be a known or workable etch. Each value is the energy of its equation's right side less the left, so a large positive one is a very unfavourable step. What isn't in square brackets is a gas. Each gas is the one written molecule, though some would condense or form dimers, as those of Al and Ga do strongly. Plane-wave PAW DFT, with no zero-point terms. Learned potentials proposed the structures, r²SCAN+rVV10 converged them, and any other method is a single point on those. RPBE has no dispersion term, so can put a state that dispersion binds, as it does a large adsorbed molecule, far too high. This sort of step hasn't been checked against measurements on surfaces. With two or more ligands on the atom, one search alone can miss a far lower form. "], "members": [{"member": "MgCl₂", "note": "[surface] + CNCH₃ → [Mg with 1 CNCH₃].", "r²SCAN+rVV10": -0.88, "HSE06-D3(BJ)": -0.88, "rev-vdW-DF2": -0.84, "RPBE": -0.53, "ωB97M-V": -0.84}, {"member": "MnCl₂", "note": "[surface] + CNCH₃ → [Mn with 1 CNCH₃].", "r²SCAN+rVV10": -0.93, "HSE06-D3(BJ)": -0.9, "rev-vdW-DF2": -0.9, "RPBE": -0.52, "ωB97M-V": -0.86}, {"member": "NiCl₂", "note": "[surface] + CNCH₃ → [Ni with 1 CNCH₃].", "r²SCAN+rVV10": -1.2, "HSE06-D3(BJ)": -1.04, "rev-vdW-DF2": -1.17, "RPBE": -0.75, "ωB97M-V": -0.99}], "agreement": {"margin": 0.03, "all methods but RPBE": {"on_each_member's_sign": {"agree": 3, "disagree": 0}, "on_each_pair's_order": {"agree": 2, "disagree": 0, "too_close_to_tell": 1}}, "all methods": {"on_each_member's_sign": {"agree": 3, "disagree": 0}, "on_each_pair's_order": {"agree": 2, "disagree": 0, "too_close_to_tell": 1}}, "HSE06-D3(BJ) against r²SCAN+rVV10": {"on_each_member's_sign": {"agree": 3, "disagree": 0}, "on_each_pair's_order": {"agree": 2, "disagree": 0, "too_close_to_tell": 1}, "mean_difference": 0.0633, "mean_absolute_difference_as_percent_of_the_mean_size": 6.3, "mean_absolute_difference_in_changes_between_members_as_percent_of_their_mean_size": 50.0}, "rev-vdW-DF2 against r²SCAN+rVV10": {"on_each_member's_sign": {"agree": 3, "disagree": 0}, "on_each_pair's_order": {"agree": 3, "disagree": 0}, "mean_difference": 0.0333, "mean_absolute_difference_as_percent_of_the_mean_size": 3.3, "mean_absolute_difference_in_changes_between_members_as_percent_of_their_mean_size": 3.1}, "ωB97M-V against r²SCAN+rVV10": {"on_each_member's_sign": {"agree": 3, "disagree": 0}, "on_each_pair's_order": {"agree": 2, "disagree": 0, "too_close_to_tell": 1}, "mean_difference": 0.107, "mean_absolute_difference_as_percent_of_the_mean_size": 10.6, "mean_absolute_difference_in_changes_between_members_as_percent_of_their_mean_size": 53.1}, "RPBE against r²SCAN+rVV10": {"on_each_member's_sign": {"agree": 3, "disagree": 0}, "on_each_pair's_order": {"agree": 2, "disagree": 0, "too_close_to_tell": 1}, "mean_difference": 0.403, "mean_absolute_difference_as_percent_of_the_mean_size": 40.2, "mean_absolute_difference_in_changes_between_members_as_percent_of_their_mean_size": 31.2}}}, {"quantity": "the energy for the atom to leave with its ligands, in eV", "methods_and_checks": ["A model of a step in thermal atomic layer etching. Materials and reagents are varied systematically, so this pair needn't be a known or workable etch. Each value is the energy of its equation's right side less the left, so a large positive one is a very unfavourable step. What isn't in square brackets is a gas. Each gas is the one written molecule, though some would condense or form dimers, as those of Al and Ga do strongly. Plane-wave PAW DFT, with no zero-point terms. Learned potentials proposed the structures, r²SCAN+rVV10 converged them, and any other method is a single point on those. RPBE has no dispersion term, so can put a state that dispersion binds, as it does a large adsorbed molecule, far too high. This sort of step hasn't been checked against measurements on surfaces. With two or more ligands on the atom, one search alone can miss a far lower form. "], "members": [{"member": "MgCl₂", "note": "[Mg with 1 CNCH₃] → [vacancy] + MgCl₂(CNCH₃).", "r²SCAN+rVV10": 3.16, "HSE06-D3(BJ)": 3.27, "rev-vdW-DF2": 2.88, "RPBE": 1.62, "ωB97M-V": 3.21}, {"member": "MnCl₂", "note": "[Mn with 1 CNCH₃] → [vacancy] + MnCl₂(CNCH₃).", "r²SCAN+rVV10": 2.75, "HSE06-D3(BJ)": 2.96, "rev-vdW-DF2": 2.26, "RPBE": 0.82, "ωB97M-V": 3.01}, {"member": "NiCl₂", "note": "[Ni with 1 CNCH₃] → [vacancy] + NiCl₂(CNCH₃). In r²SCAN+rVV10 another spin of NiCl₂(CNCH₃) lies within 0.3 eV, which the other methods didn't calculate and may prefer.", "r²SCAN+rVV10": 3.22, "HSE06-D3(BJ)": 3.11, "rev-vdW-DF2": 2.65, "RPBE": 1.07, "ωB97M-V": 3.34}], "agreement": {"margin": 0.03, "all methods but RPBE": {"on_each_member's_sign": {"agree": 3, "disagree": 0}, "on_each_pair's_order": {"agree": 2, "disagree": 1}}, "all methods": {"on_each_member's_sign": {"agree": 3, "disagree": 0}, "on_each_pair's_order": {"agree": 2, "disagree": 1}}, "HSE06-D3(BJ) against r²SCAN+rVV10": {"on_each_member's_sign": {"agree": 3, "disagree": 0}, "on_each_pair's_order": {"agree": 2, "disagree": 1}, "mean_difference": 0.07, "mean_absolute_difference_as_percent_of_the_mean_size": 4.7, "mean_absolute_difference_in_changes_between_members_as_percent_of_their_mean_size": 68.1}, "rev-vdW-DF2 against r²SCAN+rVV10": {"on_each_member's_sign": {"agree": 3, "disagree": 0}, "on_each_pair's_order": {"agree": 2, "disagree": 1}, "mean_difference": -0.447, "mean_absolute_difference_as_percent_of_the_mean_size": 14.7, "mean_absolute_difference_in_changes_between_members_as_percent_of_their_mean_size": 61.7}, "ωB97M-V against r²SCAN+rVV10": {"on_each_member's_sign": {"agree": 3, "disagree": 0}, "on_each_pair's_order": {"agree": 3, "disagree": 0}, "mean_difference": 0.143, "mean_absolute_difference_as_percent_of_the_mean_size": 4.7, "mean_absolute_difference_in_changes_between_members_as_percent_of_their_mean_size": 44.7}, "RPBE against r²SCAN+rVV10": {"on_each_member's_sign": {"agree": 3, "disagree": 0}, "on_each_pair's_order": {"agree": 2, "disagree": 1}, "mean_difference": -1.87, "mean_absolute_difference_as_percent_of_the_mean_size": 61.6, "mean_absolute_difference_in_changes_between_members_as_percent_of_their_mean_size": 129.8}}}, {"quantity": "the energy of the whole removal from this site, in eV", "methods_and_checks": ["A model of a step in thermal atomic layer etching. Materials and reagents are varied systematically, so this pair needn't be a known or workable etch. Each value is the energy of its equation's right side less the left, so a large positive one is a very unfavourable step. What isn't in square brackets is a gas. Each gas is the one written molecule, though some would condense or form dimers, as those of Al and Ga do strongly. Plane-wave PAW DFT, with no zero-point terms. Learned potentials proposed the structures, r²SCAN+rVV10 converged them, and any other method is a single point on those. RPBE has no dispersion term, so can put a state that dispersion binds, as it does a large adsorbed molecule, far too high. This sort of step hasn't been checked against measurements on surfaces. With two or more ligands on the atom, one search alone can miss a far lower form. "], "members": [{"member": "MgCl₂", "note": "[surface] + CNCH₃ → [vacancy] + MgCl₂(CNCH₃).", "r²SCAN+rVV10": 2.27, "HSE06-D3(BJ)": 2.39, "rev-vdW-DF2": 2.04, "RPBE": 1.09, "ωB97M-V": 2.37}, {"member": "MnCl₂", "note": "[surface] + CNCH₃ → [vacancy] + MnCl₂(CNCH₃).", "r²SCAN+rVV10": 1.81, "HSE06-D3(BJ)": 2.06, "rev-vdW-DF2": 1.36, "RPBE": 0.3, "ωB97M-V": 2.16}, {"member": "NiCl₂", "note": "[surface] + CNCH₃ → [vacancy] + NiCl₂(CNCH₃). In r²SCAN+rVV10 another spin of NiCl₂(CNCH₃) lies within 0.3 eV, which the other methods didn't calculate and may prefer.", "r²SCAN+rVV10": 2.02, "HSE06-D3(BJ)": 2.07, "rev-vdW-DF2": 1.47, "RPBE": 0.32, "ωB97M-V": 2.35}], "agreement": {"margin": 0.03, "all methods but RPBE": {"on_each_member's_sign": {"agree": 3, "disagree": 0}, "on_each_pair's_order": {"agree": 1, "disagree": 0, "too_close_to_tell": 2}}, "all methods": {"on_each_member's_sign": {"agree": 3, "disagree": 0}, "on_each_pair's_order": {"agree": 1, "disagree": 0, "too_close_to_tell": 2}}, "HSE06-D3(BJ) against r²SCAN+rVV10": {"on_each_member's_sign": {"agree": 3, "disagree": 0}, "on_each_pair's_order": {"agree": 2, "disagree": 0, "too_close_to_tell": 1}, "mean_difference": 0.14, "mean_absolute_difference_as_percent_of_the_mean_size": 6.9, "mean_absolute_difference_in_changes_between_members_as_percent_of_their_mean_size": 43.5}, "rev-vdW-DF2 against r²SCAN+rVV10": {"on_each_member's_sign": {"agree": 3, "disagree": 0}, "on_each_pair's_order": {"agree": 3, "disagree": 0}, "mean_difference": -0.41, "mean_absolute_difference_as_percent_of_the_mean_size": 20.2, "mean_absolute_difference_in_changes_between_members_as_percent_of_their_mean_size": 69.6}, "ωB97M-V against r²SCAN+rVV10": {"on_each_member's_sign": {"agree": 3, "disagree": 0}, "on_each_pair's_order": {"agree": 2, "disagree": 0, "too_close_to_tell": 1}, "mean_difference": 0.26, "mean_absolute_difference_as_percent_of_the_mean_size": 12.8, "mean_absolute_difference_in_changes_between_members_as_percent_of_their_mean_size": 54.3}, "RPBE against r²SCAN+rVV10": {"on_each_member's_sign": {"agree": 3, "disagree": 0}, "on_each_pair's_order": {"agree": 2, "disagree": 0, "too_close_to_tell": 1}, "mean_difference": -1.46, "mean_absolute_difference_as_percent_of_the_mean_size": 72.0, "mean_absolute_difference_in_changes_between_members_as_percent_of_their_mean_size": 113.0}}}, {"quantity": "the energy of the whole removal from the bulk crystal, in eV", "methods_and_checks": ["A model of a step in thermal atomic layer etching. Materials and reagents are varied systematically, so this pair needn't be a known or workable etch. Each value is the energy of its equation's right side less the left, so a large positive one is a very unfavourable step. What isn't in square brackets is a gas. Each gas is the one written molecule, though some would condense or form dimers, as those of Al and Ga do strongly. Plane-wave PAW DFT, with no zero-point terms. Learned potentials proposed the structures, r²SCAN+rVV10 converged them, and any other method is a single point on those. RPBE has no dispersion term, so can put a state that dispersion binds, as it does a large adsorbed molecule, far too high. This sort of step hasn't been checked against measurements on surfaces. With two or more ligands on the atom, one search alone can miss a far lower form. "], "members": [{"member": "MgCl₂", "note": "[Mg's share of the crystal] + CNCH₃ → MgCl₂(CNCH₃).", "r²SCAN+rVV10": 1.6, "HSE06-D3(BJ)": 1.7, "rev-vdW-DF2": 1.39, "RPBE": 0.63, "ωB97M-V": 1.68}, {"member": "MnCl₂", "note": "[Mn's share of the crystal] + CNCH₃ → MnCl₂(CNCH₃).", "r²SCAN+rVV10": 1.29, "HSE06-D3(BJ)": 1.46, "rev-vdW-DF2": 0.95, "RPBE": 0.09, "ωB97M-V": 1.54}, {"member": "NiCl₂", "note": "[Ni's share of the crystal] + CNCH₃ → NiCl₂(CNCH₃). In r²SCAN+rVV10 another spin of NiCl₂(CNCH₃) lies within 0.3 eV, which the other methods didn't calculate and may prefer.", "r²SCAN+rVV10": 1.21, "HSE06-D3(BJ)": 1.32, "rev-vdW-DF2": 0.76, "RPBE": -0.18, "ωB97M-V": 1.51}], "agreement": {"margin": 0.03, "all methods but RPBE": {"on_each_member's_sign": {"agree": 3, "disagree": 0}, "on_each_pair's_order": {"agree": 2, "disagree": 0, "too_close_to_tell": 1}}, "all methods": {"on_each_member's_sign": {"agree": 2, "disagree": 1}, "on_each_pair's_order": {"agree": 2, "disagree": 0, "too_close_to_tell": 1}}, "HSE06-D3(BJ) against r²SCAN+rVV10": {"on_each_member's_sign": {"agree": 3, "disagree": 0}, "on_each_pair's_order": {"agree": 3, "disagree": 0}, "mean_difference": 0.127, "mean_absolute_difference_as_percent_of_the_mean_size": 9.3, "mean_absolute_difference_in_changes_between_members_as_percent_of_their_mean_size": 17.9}, "rev-vdW-DF2 against r²SCAN+rVV10": {"on_each_member's_sign": {"agree": 3, "disagree": 0}, "on_each_pair's_order": {"agree": 3, "disagree": 0}, "mean_difference": -0.333, "mean_absolute_difference_as_percent_of_the_mean_size": 24.4, "mean_absolute_difference_in_changes_between_members_as_percent_of_their_mean_size": 61.5}, "ωB97M-V against r²SCAN+rVV10": {"on_each_member's_sign": {"agree": 3, "disagree": 0}, "on_each_pair's_order": {"agree": 2, "disagree": 0, "too_close_to_tell": 1}, "mean_difference": 0.21, "mean_absolute_difference_as_percent_of_the_mean_size": 15.4, "mean_absolute_difference_in_changes_between_members_as_percent_of_their_mean_size": 56.4}, "RPBE against r²SCAN+rVV10": {"on_each_member's_sign": {"agree": 2, "disagree": 1}, "on_each_pair's_order": {"agree": 3, "disagree": 0}, "mean_difference": -1.19, "mean_absolute_difference_as_percent_of_the_mean_size": 86.8, "mean_absolute_difference_in_changes_between_members_as_percent_of_their_mean_size": 107.7}}}]}